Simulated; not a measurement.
{"formula": "Ir3ZnIn2", "space_group": "P4/mmm", "property": "plasma frequency and Fermi velocity", "method": {"name": "r²SCAN", "program": "The DFT code and BoltzTraP2 26.3.1", "known_error": "In our tests on 28 metals, its plasma frequencies missed the measured ones by 13% in the median and were mostly too high, most of all in the magnets Fe and FeSn, at 1.7 and 2.6 times the measured."}, "notes": ["BoltzTraP2 interpolated the bands from 216 irreducible k-points. The sums over the Fermi surface are at 300 K, without spin–orbit coupling. The plasma frequency is Drude's, unscreened. All electrons are taken to have one mean free path λ, which isn't calculated. Correlations that make electrons heavier are left out."], "values": {"plasma_frequency_eV": 5.11, "rms_fermi_velocity_1e5_m_per_s": 8.87, "resistivity_times_mean_free_path_1e-16_ohm_m2": 17.7, "lowest_plasma_frequency_eV": 4.27, "highest_plasma_frequency_eV": 5.49, "resistivity_times_mean_free_path_along_best_axis_1e-16_ohm_m2": 15.1, "resistivity_times_mean_free_path_along_worst_axis_1e-16_ohm_m2": 26.9}, "structure": {"cell": {"a": 3.154, "c": 9.441}, "sites": [["Ir", "1a", 0, 0, 0], ["Ir", "2g", 0, 0, 0.3484], ["Zn", "1d", 0.5, 0.5, 0.5], ["In", "2h", 0.5, 0.5, 0.1767]], "relaxed_in": "r²SCAN", "starting_structure": "a guess, made by putting other elements into a known structure and scaling its cell"}, "ground_state": {"method": "r²SCAN", "program": "dft", "energy_above_hull_meV_per_atom": 62, "magnetic_order": "none"}, "notes_on_the_results": {"notes": ["The plasma frequency is 5.49 eV in the ab plane and 4.27 along c, with a root mean square of 5.11. On their own k-mesh, these sums have 0.20 states per eV and atom at the Fermi level.", "The resistivity times λ is 15.1 × 10⁻¹⁶ Ω m² in the ab plane and 26.9 along c, with a harmonic mean of 17.7."]}, "run_times": {"this_property": ["r²SCAN single point with band energies, 3 runs (6 atoms, 486 k-points): from 12 s (bands at 90 k-points) to 22 s (bands at 320 k-points) on 4 vCPUs (AMD EPYC), summing to 49 s.", "BoltzTraP2, band interpolation and Boltzmann transport, 2 runs (6 atoms, 8 bands): 13 s (90 irreducible k-points) and 13 s (216 irreducible k-points) on 4 vCPUs (AMD EPYC).", "Together these used 5.0 vCPU-minutes."]}}